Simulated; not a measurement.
{"material": "P-3m1 Pr₂O₃(0001) on F-43m ZnSe(111)A", "family": "junctions of semiconductors and insulators", "design": {"substrate": "ZnSe", "film": "Pr2O3", "fit": 1}, "method": "One abrupt interface between two stoichiometric slabs in vacuum, at 0 K, with the film strained to the substrate. Indices are on the axes of each space group's standard setting. Each crystal was relaxed beforehand in r²SCAN+rVV10 in VASP. The learned potential PET-MAD ranked its faces and endings, and with D3 chose the arrangement, and but for magnetic metals and some other magnets set the film's thinning and inner displacements and each slab's far face, which DFT holds as they are. r²SCAN+rVV10 in our DFT code (PAW, 480 eV, dipole correction) relaxed up to 6 Å on each side of the interface, and the same atoms of each slab alone, for up to three pairs of endings. The values are those of the pair with the highest work of separation less the cost of its two cuts, which is the potential's less what the bare slabs gain in DFT. Band edges are those of the unstrained bulk crystals in HSE06, plus any spin–orbit shift from r²SCAN in VASP, lined up by the atoms' potentials in each slab's middle, and followed to the interface along any field there.", "check_against_measurements": {"summary": "The valence offsets were compared with published measurements on 103 pairs, whatever face was measured, and the conduction offsets on 40, many of them derived from measured gaps. They were 0.91 and 0.93 eV off (root mean square). Half of the valence offsets were within 0.38 eV, but 19 missed by over 1 eV, and the worst by 3.9 eV. Sorted afterwards, those with a face that is said to be made neutral by a partly filled plane, or with a warning of a field, did no better than predicting no change, and those with a gap of over 6 eV were about 1.2 eV off. The work and the dipole are unchecked. About a fifth of the library was added after this comparison: most of its magnets, ordered alloys and semimetals, every crystal of over 24 atoms, and those with Pr, Nd or a noble gas.", "properties": {"valence offset": {"bar": "missed, with a mean error in a change of 0.92 eV, against a bar of 0.35 and 1.76 for predicting no change", "least_change_taken_as_resolved": "0.95 eV"}, "conduction offset": {"bar": "missed, with a mean error in a change of 0.70 eV, against a bar of 0.35 and 1.42 for predicting no change", "least_change_taken_as_resolved": "0.95 eV"}}}, "known_limit": "Our DFT code often warns that a k-mesh, which is shifted off Γ, lacks the crystal's symmetry. For 107 bulk crystals with that warning, the HSE06 gaps were within 0.1 eV of VASP's. Its effect on the slabs is untested.", "warnings": ["ZnSe's bare levels, and so the dipole, are those of its partly filled plane, and may be far from a real surface's.", "The 4f electrons of Pr are held in the core, as for a trivalent atom, by pslibrary's PAW files with an added f projector that was set by agreement with VASP.", "In real Pr₂O₃, 4f levels can lie inside this gap, which may then be narrower by over 1 eV, with a higher valence edge, and neither code has them.", "Nothing tests whether the two crystals would react, or whether this interface could be grown. Other faces, endings or oxygen contents can give very different values."], "substrate": {"formula": "ZnSe", "space_group": "F-43m", "lattice_lengths_A": [5.645, 5.645, 5.645], "face": "(111)A", "cells_in_the_ending": 4, "outer_planes_before_relaxing": "Zn₃, Se₄ at 0.8 Å", "hse06_gap_eV": 2.34, "r2scan_rvv10_gap_without_spin_orbit_coupling_eV": 1.87, "spin_orbit_coupling_included": true, "bare_ionisation_energy_eV": 5.52, "bare_electron_affinity_eV": 3.18}, "film": {"formula": "Pr2O3", "space_group": "P-3m1", "lattice_lengths_A": [3.882, 3.882, 6.031], "face": "(0001)", "cells_in_the_ending": 1, "outer_planes_before_relaxing": "O, Pr at 0.6 Å, O at 2.1 Å", "note": "The lattice lengths are the unstrained crystal's, and the bare levels the strained film's.", "hse06_gap_eV": 5.2, "r2scan_rvv10_gap_without_spin_orbit_coupling_eV": 4.14, "spin_orbit_coupling_included": true, "bare_ionisation_energy_eV": 6.29, "bare_electron_affinity_eV": 1.09}, "fit": "4 cells of Pr₂O₃(0001) on 4 of ZnSe(111)A, with [1-210] along [10-1], in 55.2 Å² and 116 atoms; the film is strained by +2.8% and +2.8% in the plane and −3.9% along its normal", "values": {"valence_offset_eV": -1.67, "conduction_offset_eV": 1.18, "work_of_separation_J_per_m2": 1.33, "shortest_distance_across_A": 2.01, "interface_dipole_eV": -0.9, "alignment": "straddling (type I), with the lower conduction edge in ZnSe and the higher valence edge in ZnSe"}, "standard_errors": {}, "definitions": {"valence_offset_eV": "The film's valence edge less the substrate's.", "conduction_offset_eV": "The film's conduction edge less the substrate's.", "work_of_separation_J_per_m2": "The energy to part the interface into two relaxed slabs, with the film still strained.", "shortest_distance_across_A": "The shortest distance between an atom of the substrate and one of the film.", "interface_dipole_eV": "How far joining raises the film's levels against the substrate's, from where a common vacuum level puts them."}, "search": ["the learned potential PET-MAD, with D3's dispersion, relaxed 32 placings of 2 pairs of endings, and has a work of separation of 1.30 J/m² for this one", "ZnSe(111)A is made neutral by a partly filled outer plane, and ends, before relaxing and in 4 cells of its face, in Zn₃, Se₄ at 0.8 Å", "Pr₂O₃ ends, before relaxing and in one cell of its face, in O, Pr at 0.6 Å, O at 2.1 Å", "the potential has no spin, and was given La in place of Pr"], "other_endings": ["in the same DFT with ZnSe ending in Se, Zn₄ at 2.4 Å, which ranks 0.46 J/m² behind: valence offset −1.69 eV, conduction offset +1.16 eV, dipole −1.75 eV and work of separation 1.01 J/m² (its joined cell's furthest atom, of Se, moved 2.17 Å; less sure, for a rearranged joined cell and a rearranged bare slab)"], "bonding": "shortest distance across 2.01 Å (O–Zn, the film's atom first); contacts within 1.17 times their covalent radii and 0.7 Å of both atoms' shortest: O–Zn 5.4 per nm² at 2.01 Å, Pr–Se 7.2 per nm² at 3.14–3.21 Å", "structure": {"cell_A": [[7.983, 0.0, 0.0], [-3.991, 6.913, 0.0], [0.0, 0.0, 53.76]], "symbols": "Zn Se Se Se Se Zn Zn Zn Zn Se Se Se Se Zn Zn Zn Zn Se Se Se Se Zn Zn Zn Zn Se Se Se Se Zn Zn Zn Zn Se Se Se Se Zn Zn Zn Zn Se Se Se Se Zn Zn Zn Zn Se Se Se Se Zn Zn Zn O Pr O Pr O O Pr O Pr O O Pr O Pr O O Pr O Pr O O Pr O Pr O O Pr O Pr O O Pr O Pr O O Pr O Pr O O Pr O Pr O O Pr O Pr O O Pr O Pr O O Pr O Pr O", "substrate_atoms": 56, "positions_from_the_learned_potential_A": [[5.97, 1.14, 7.42], [2.01, 5.81, 8.22], [4.04, 2.28, 8.21], [-1.99, 5.76, 8.08], [-0.06, 2.27, 8.18], [-3.84, 6.83, 9.13], [-1.99, 3.61, 9.13], [-0.13, 6.83, 9.14], [1.98, 3.44, 8.95], [-3.99, 6.91, 11.56], [-2.0, 3.46, 11.56], [-0.0, 6.91, 11.56], [1.99, 3.45, 11.43], [2.0, 1.15, 12.33], [-0.0, 4.61, 12.33], [5.99, 1.15, 12.33], [3.99, 4.61, 12.33], [2.0, 1.15, 14.78], [-0.0, 4.61, 14.78], [5.99, 1.15, 14.78], [3.99, 4.61, 14.78], [3.99, 2.3, 15.59], [2.0, 5.76, 15.59], [0.0, 2.3, 15.59], [-2.0, 5.76, 15.59], [3.99, 2.3, 18.04], [2.0, 5.76, 18.04], [0.0, 2.3, 18.04], [-2.0, 5.76, 18.04], [-2.0, 3.46, 18.85], [-0.0, 0.0, 18.85], [2.0, 3.46, 18.85], [3.99, -0.0, 18.85], [-2.0, 3.46, 21.29], [-0.0, 0.0, 21.29], [2.0, 3.46, 21.29], [3.99, -0.0, 21.29], [0.0, 4.61, 22.11], [2.0, 1.15, 22.11], [3.99, 4.61, 22.11], [5.99, 1.15, 22.11], [-0.0, 4.61, 24.57], [1.98, 1.14, 24.54], [3.99, 4.62, 24.54], [6.0, 1.14, 24.54], [2.0, 5.76, 25.38], [3.99, 2.3, 25.28], [-2.0, 5.76, 25.38], [-0.0, 2.3, 25.39], [2.16, 5.85, 27.81], [3.99, 2.29, 27.71], [-2.17, 5.84, 27.81], [0.0, 2.1, 27.81], [-1.89, 3.5, 28.29], [-0.01, 6.79, 28.29], [1.89, 3.51, 28.29], [3.99, 2.29, 46.34], [-0.0, 6.89, 45.76], [1.99, 1.15, 44.26], [3.99, 2.29, 42.81], [-0.01, 6.9, 42.17], [3.98, 2.29, 40.38], [-0.01, 6.9, 39.78], [1.99, 1.14, 38.36], [3.98, 2.29, 36.94], [-0.01, 6.9, 36.35], [3.98, 2.29, 34.66], [3.99, 0.05, 33.92], [2.24, 1.3, 32.47], [3.99, 2.29, 30.99], [-0.01, 6.86, 30.3], [-2.0, 5.75, 46.34], [5.99, 3.44, 45.76], [3.98, 4.6, 44.26], [-2.0, 5.75, 42.81], [5.98, 3.45, 42.17], [-2.0, 5.75, 40.38], [5.98, 3.44, 39.78], [3.98, 4.6, 38.36], [-2.0, 5.75, 36.94], [5.98, 3.44, 36.35], [-2.03, 5.76, 34.47], [5.92, 3.41, 33.92], [4.0, 4.29, 32.47], [-1.96, 5.72, 30.99], [-1.95, 3.46, 30.31], [-0.0, 2.29, 46.34], [3.99, 6.89, 45.76], [5.98, 1.15, 44.26], [-0.01, 2.29, 42.81], [3.98, 6.9, 42.17], [-0.01, 2.29, 40.38], [3.98, 6.9, 39.78], [5.98, 1.14, 38.36], [-0.01, 2.29, 36.94], [3.98, 6.9, 36.35], [-0.01, 2.26, 34.47], [3.98, 6.9, 33.86], [5.71, 1.28, 32.47], [0.01, 2.33, 30.99], [3.99, 6.9, 31.16], [1.99, 5.75, 46.34], [2.0, 3.44, 45.76], [-0.01, 4.6, 44.26], [1.99, 5.75, 42.81], [1.99, 3.45, 42.17], [1.99, 5.75, 40.38], [1.99, 3.44, 39.78], [-0.01, 4.6, 38.36], [1.99, 5.75, 36.94], [1.99, 3.44, 36.35], [2.02, 5.76, 34.47], [2.04, 3.41, 33.92], [0.0, 4.6, 32.29], [1.95, 5.74, 31.0], [1.96, 3.47, 30.3]], "relaxed_positions_A": [[5.97, 1.14, 7.42], [2.01, 5.81, 8.22], [4.04, 2.28, 8.21], [-1.99, 5.76, 8.08], [-0.06, 2.27, 8.18], [-3.84, 6.83, 9.13], [-1.99, 3.61, 9.13], [-0.13, 6.83, 9.14], [1.98, 3.44, 8.95], [-3.99, 6.91, 11.56], [-2.0, 3.46, 11.56], [-0.0, 6.91, 11.56], [1.99, 3.45, 11.43], [2.0, 1.15, 12.33], [0.0, 4.61, 12.33], [5.99, 1.15, 12.33], [3.99, 4.61, 12.33], [2.0, 1.15, 14.78], [0.0, 4.61, 14.78], [5.99, 1.15, 14.78], [3.99, 4.61, 14.78], [3.99, 2.3, 15.59], [2.0, 5.76, 15.59], [0.0, 2.3, 15.59], [-2.0, 5.76, 15.59], [3.99, 2.3, 18.04], [2.0, 5.76, 18.04], [0.0, 2.3, 18.04], [-2.0, 5.76, 18.04], [-2.0, 3.46, 18.85], [0.0, 0.0, 18.85], [2.0, 3.46, 18.85], [3.99, 0.0, 18.85], [-2.0, 3.46, 21.29], [0.0, 0.0, 21.29], [2.0, 3.46, 21.29], [3.99, 0.0, 21.29], [0.0, 4.61, 22.11], [2.0, 1.15, 22.11], [3.99, 4.61, 22.11], [5.99, 1.15, 22.11], [-0.01, 4.61, 24.58], [1.98, 1.14, 24.55], [3.99, 4.62, 24.55], [6.0, 1.14, 24.55], [2.0, 5.76, 25.39], [3.99, 2.3, 25.28], [-2.0, 5.76, 25.4], [-0.0, 2.3, 25.39], [2.15, 5.84, 27.83], [3.99, 2.3, 27.74], [-2.18, 5.85, 27.84], [-0.0, 2.11, 27.83], [-1.9, 3.51, 28.32], [-0.01, 6.78, 28.32], [1.9, 3.5, 28.32], [3.99, 2.29, 46.2], [0.0, 6.9, 45.62], [1.99, 1.15, 44.12], [3.99, 2.29, 42.67], [-0.01, 6.91, 42.04], [3.99, 2.3, 40.24], [-0.01, 6.9, 39.64], [1.99, 1.14, 38.22], [3.99, 2.3, 36.81], [-0.01, 6.9, 36.21], [3.99, 2.3, 34.54], [3.99, 0.05, 33.83], [2.23, 1.28, 32.41], [3.99, 2.3, 30.95], [-0.01, 6.87, 30.32], [-2.0, 5.75, 46.2], [5.99, 3.44, 45.62], [3.98, 4.61, 44.12], [-2.0, 5.75, 42.67], [5.98, 3.45, 42.04], [-2.0, 5.75, 40.24], [5.98, 3.45, 39.64], [3.99, 4.6, 38.22], [-2.0, 5.75, 36.81], [5.98, 3.45, 36.21], [-2.03, 5.77, 34.36], [5.93, 3.42, 33.83], [3.99, 4.33, 32.41], [-1.97, 5.74, 30.97], [-1.97, 3.47, 30.32], [-0.0, 2.29, 46.2], [3.99, 6.9, 45.62], [5.98, 1.15, 44.12], [-0.0, 2.29, 42.67], [3.99, 6.91, 42.04], [-0.01, 2.3, 40.24], [3.99, 6.9, 39.64], [5.98, 1.14, 38.22], [-0.01, 2.3, 36.81], [3.99, 6.9, 36.21], [-0.01, 2.27, 34.36], [3.99, 6.9, 33.77], [5.74, 1.28, 32.41], [-0.0, 2.33, 30.97], [3.98, 6.91, 31.15], [1.99, 5.75, 46.2], [2.0, 3.44, 45.62], [-0.01, 4.61, 44.12], [1.99, 5.75, 42.67], [1.99, 3.45, 42.04], [1.99, 5.75, 40.24], [1.99, 3.45, 39.64], [-0.01, 4.6, 38.22], [1.99, 5.75, 36.81], [1.99, 3.45, 36.21], [2.01, 5.77, 34.36], [2.04, 3.42, 33.83], [-0.0, 4.6, 32.3], [1.96, 5.74, 30.97], [1.96, 3.47, 30.32]], "largest_force_eV_per_A": 0.061}, "run_times": ["structure search with the learned potential PET-MAD and D3 (116 atoms): 258 s on 16 vCPUs (Intel Xeon).", "r²SCAN+rVV10 potentials and edges of a bulk crystal in our DFT code, 2 runs (2 to 5 atoms): 5 to 10 s each on 16 vCPUs (Intel Xeon).", "HSE06 band edges of a bulk crystal in our DFT code (2 atoms): 6 s on 16 vCPUs (AMD EPYC).", "HSE06 band edges of a bulk crystal in our DFT code (5 atoms): 28 s on 16 vCPUs (Intel Xeon).", "r²SCAN+rVV10 relaxation of a slab in our DFT code, 5 runs (56 to 116 atoms): 35 to 781 s each on 16 vCPUs (AMD EPYC, Intel Xeon).", "r²SCAN+rVV10 single point of a slab in our DFT code, 5 runs (56 to 116 atoms): 53 to 262 s each on 16 vCPUs (AMD EPYC, Intel Xeon)."]}